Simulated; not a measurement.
{"series": "Adsorption of CO2 on monoclinic HfO₂(001)", "what_changes": "how the surface is ended", "about": "These values are gathered from the members' own records, and the series may have further members that aren't given here. A pair of members is compared in the methods that have both. The methods disagree on it if two put it in opposite orders, each by more than any stated margin, and it's otherwise too close to tell if one is within that margin. Signs are counted likewise. A percentage is null where the mean size is within the margin. Agreement between methods doesn't show that they're right.", "quantities": [{"quantity": "adsorption energy, in eV", "methods_and_checks": ["Plane-wave PAW DFT, with one adsorbate in a periodic slab's cell. A learned potential proposed the poses, r²SCAN+rVV10 relaxed the best, and the other functionals took its lowest structure, which they relaxed again on metals and left as it was elsewhere, so another form may be lower in them. Each value is for the lowest structure found in which the adsorbate stays whole, counted from the clean slab and the free adsorbate, and is negative for binding. A member that reacted in every start, or in effect in its lowest structure, is missing. Reactions weren't searched for and no barrier was calculated, so a member with no remark on a lower product may be only metastable too. Members can also differ in their cell, as each one's coverage shows, and unlike surfaces in their slab's thickness and in how fully they're ended."], "members": [{"member": "bare monoclinic HfO₂(001)", "note": "0.9 per nm²; O bonded to the surface's Hf at 2.28 Å; counted from a metastable form of the clean slab", "r²SCAN+rVV10": -2.3, "rev-vdW-DF2": -1.85, "RPBE-D3": -1.24, "HSE06-D3": -2.27, "ωB97M-V": -2.34}, {"member": "fluorinated monoclinic HfO₂(001), with 7.6 bridging F per nm²", "note": "0.9 per nm²; O bonded to the surface's Hf at 2.43 Å; counted from a metastable form of the clean slab; its class is unchecked against measurements", "r²SCAN+rVV10": -0.61, "rev-vdW-DF2": -0.45, "RPBE-D3": -0.3, "HSE06-D3": -0.52, "ωB97M-V": -0.63}, {"member": "aminated monoclinic HfO₂(001), with 3.8 bridging NH₂ and 3.8 bridging OH per nm²", "note": "0.9 per nm²; O bonded to the surface's Hf at 2.18 Å, hydrogen-bonded; counted from a metastable form of the clean slab; the search also met a lower product of a reaction, at -1.24 eV in r²SCAN+rVV10; its class is unchecked against measurements", "r²SCAN+rVV10": -0.49, "rev-vdW-DF2": -0.25, "RPBE-D3": 0.07, "HSE06-D3": -0.51, "ωB97M-V": -0.51}, {"member": "hydroxylated monoclinic HfO₂(001), with 7.6 bridging OH per nm²", "note": "0.9 per nm²; O bonded to the surface's Hf at 2.16 Å, hydrogen-bonded, with 1 Hf–O bond of the slab opened; its class is unchecked against measurements", "r²SCAN+rVV10": -0.73, "rev-vdW-DF2": -0.49, "RPBE-D3": -0.06, "HSE06-D3": -0.76, "ωB97M-V": -0.75}], "agreement": {"margin": 0.05, "all methods": {"on_each_member's_sign": {"agree": 3, "disagree": 1}, "on_each_pair's_order": {"agree": 4, "disagree": 1, "too_close_to_tell": 1}}, "rev-vdW-DF2 against r²SCAN+rVV10": {"on_each_member's_sign": {"agree": 4, "disagree": 0}, "on_each_pair's_order": {"agree": 5, "disagree": 0, "too_close_to_tell": 1}, "mean_difference": 0.272, "mean_absolute_difference_as_percent_of_the_mean_size": 26.4, "mean_absolute_difference_in_changes_between_members_as_percent_of_their_mean_size": 15.7}, "RPBE-D3 against r²SCAN+rVV10": {"on_each_member's_sign": {"agree": 3, "disagree": 1}, "on_each_pair's_order": {"agree": 5, "disagree": 1}, "mean_difference": 0.65, "mean_absolute_difference_as_percent_of_the_mean_size": 63.0, "mean_absolute_difference_in_changes_between_members_as_percent_of_their_mean_size": 42.5}, "HSE06-D3 against r²SCAN+rVV10": {"on_each_member's_sign": {"agree": 4, "disagree": 0}, "on_each_pair's_order": {"agree": 5, "disagree": 0, "too_close_to_tell": 1}, "mean_difference": 0.0175, "mean_absolute_difference_as_percent_of_the_mean_size": 4.1, "mean_absolute_difference_in_changes_between_members_as_percent_of_their_mean_size": 7.4}, "ωB97M-V against r²SCAN+rVV10": {"on_each_member's_sign": {"agree": 4, "disagree": 0}, "on_each_pair's_order": {"agree": 6, "disagree": 0}, "mean_difference": -0.025, "mean_absolute_difference_as_percent_of_the_mean_size": 2.4, "mean_absolute_difference_in_changes_between_members_as_percent_of_their_mean_size": 1.1}}}]}